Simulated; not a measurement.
{"formula": "Ag2V2O7", "space_group": "Fdd2", "property": "a calculation that gave no result", "of": {"calculation": "magnetocrystalline anisotropy", "settings": {"functional": "r2SCAN", "self-consistent": false}}, "method": {"name": "magnetocrystalline anisotropy, for the crystal as relaxed in r²SCAN", "program": "dft"}, "notes": ["The remaining notes are on the crystal's structure and ground state.", "r²SCAN can choose the wrong magnetic order, or give one to a crystal that really has none."], "caution": "The crystal's structure or ground state is in some doubt; see the notes after the results.", "structure": {"cell": {"a": 8.463, "b": 22.087, "c": 6.755}, "sites": [["Ag", "16b", 0.0976, 0.0774, 0], ["V", "16b", 0.1024, 0.3008, 0.7327], ["O", "8a", 0, 0, 0.4033], ["O", "16b", 0.0623, 0.2386, 0.2782], ["O", "16b", 0.0732, 0.3518, 0.537], ["O", "16b", 0.0822, 0.0853, 0.6882]], "relaxed_in": "r²SCAN", "starting_structure": "a guess, made by putting other elements into another crystal's structure, and relaxing or resizing it with learned potentials"}, "ground_state": {"method": "r²SCAN", "program": "dft", "energy_above_hull_meV_per_atom": 63, "magnetic_order": "antiferromagnetic"}, "notes_on_the_results": {"notes": ["The anisotropy is not settled, since the spins' response to spin–orbit coupling could not be solved in second variation. Self-consistent runs, which don't need that response, weren't made.", "The remaining notes are on the crystal's structure and ground state.", "Another structure of this formula, one built by analogy with a form of Cu₂V₂O₇, in space group C2/c, lies 9 meV per atom below the crystal.", "Without a U, the gap in r²SCAN of a compound with moments on an open d shell can be several times too narrow."]}, "run_times": {"this_calculation": ["r²SCAN single point with force-theorem magnetic anisotropy, stopped by an error (22 atoms, 75 k-points, spin-polarised): 2.5 min on 16 vCPUs (Intel Xeon).", "r²SCAN single point (22 atoms, 75 k-points, spin-polarised): 51 s on 16 vCPUs (Intel Xeon).", "pymatgen, Ewald sums of magnetic dipoles: 2 s on 4 vCPUs (AMD EPYC).", "Together these used 53 vCPU-minutes."]}}